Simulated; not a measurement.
{"material": "amorphous Si₆₂Al₃₈ oxynitride with 7% N", "family": "silicate, aluminate and oxynitride glasses", "design": {"Al": 38, "Mg": 0, "Sr": 0, "La": 0, "Y": 0, "Sc": 0, "Ta": 0, "Ti": 0, "nitrogen": 7}, "nominal_atomic_percent": {"Si": 22.55, "Al": 13.82, "O": 59.17, "N": 4.45}, "method": "One small cell of this glass, which a learned potential quenched from the melt. r²SCAN in the DFT code relaxed the atoms without spin, in a cell whose volume the potential had set, and HSE06 was run on the result. A gap lies between a cell's highest filled and lowest empty levels at Γ, so tail and defect states count. The formation energy is from the elements' crystals and O₂ and N₂ molecules, with no correction. The quench is many orders of magnitude faster than any real melt's, and the glass has no hydrogen or pores, so a deposited film may be denser or lighter. This composition may crystallise, unmix or lose nitrogen when it is really melted.", "check_against_measurements": "None of these values has been checked against measurements.", "atoms_in_the_cell": {"Al": 10, "N": 4, "O": 45, "Si": 18}, "shows_crystalline_order": false, "formation_energy_ev_per_atom": -2.779, "r2scan_gap_ev": 3.518, "hse06_gap_ev": 4.466, "relaxation": {"converged": true, "steps": 7, "energy_change_ev": -0.098, "largest_force_left_ev_per_angstrom": 0.059}, "structure_from_the_learned_potential": {"cubic_cell_side_angstrom": 10.142, "positions_angstrom": {"Al": [[9.305, 0.68, 0.557], [6.099, 9.75, 5.794], [6.471, 0.396, 8.802], [10.019, 7.465, 0.501], [9.562, 2.9, 6.252], [5.881, 1.363, 1.224], [8.57, 1.794, 3.185], [3.836, 8.962, 7.826], [5.179, 8.437, 0.519], [6.67, 3.757, 3.232]], "N": [[5.96, 9.692, 1.586], [0.341, 4.266, 5.391], [0.714, 1.096, 9.587], [0.937, 3.805, 10.09]], "O": [[5.702, 3.858, 4.925], [1.29, 5.399, 7.87], [6.794, 0.374, 7.137], [8.549, 0.154, 2.379], [3.724, 5.438, 1.12], [0.632, 2.715, 7.507], [4.092, 7.319, 7.24], [5.14, 9.253, 9.019], [10.001, 9.854, 7.206], [7.739, 0.764, 9.947], [3.059, 4.332, 6.142], [7.56, 8.026, 3.193], [8.389, 3.664, 3.807], [5.251, 4.262, 9.686], [3.496, 1.149, 3.999], [5.448, 1.698, 9.567], [4.195, 9.989, 6.253], [3.494, 3.779, 3.601], [3.047, 2.68, 8.804], [9.417, 1.395, 5.05], [2.19, 9.235, 8.285], [6.112, 4.863, 2.081], [7.895, 3.431, 6.591], [3.246, 8.584, 4.372], [6.664, 0.13, 4.232], [1.865, 2.373, 2.21], [5.834, 6.813, 0.315], [1.593, 0.169, 5.4], [6.92, 2.2, 2.478], [9.964, 7.783, 2.175], [0.346, 4.528, 2.552], [9.139, 6.231, 4.114], [4.316, 6.138, 4.832], [9.478, 6.107, 9.664], [2.395, 6.621, 2.924], [9.571, 2.203, 1.686], [4.43, 2.171, 1.742], [6.121, 5.527, 6.745], [9.965, 8.991, 9.799], [6.163, 8.001, 5.762], [3.512, 8.12, 0.993], [5.283, 3.125, 7.388], [1.83, 6.53, 5.5], [9.648, 8.818, 4.696], [1.532, 6.538, 0.311]], "Si": [[9.124, 7.749, 3.535], [9.693, 4.731, 3.974], [1.368, 2.525, 8.946], [6.396, 3.926, 6.555], [3.328, 2.313, 2.851], [3.115, 10.09, 4.985], [10.136, 10.089, 5.593], [5.321, 5.362, 0.762], [5.274, 6.821, 6.3], [1.549, 5.082, 6.27], [0.679, 3.27, 1.565], [4.652, 2.972, 8.904], [0.727, 9.825, 8.635], [0.749, 5.363, 9.417], [7.079, 9.536, 2.82], [2.861, 7.038, 4.388], [4.08, 4.419, 4.913], [2.83, 6.737, 1.353]]}}, "structure_relaxed_by_dft": {"cubic_cell_side_angstrom": 10.142, "positions_angstrom": {"Al": [[9.28, 0.708, 0.557], [6.133, 9.754, 5.81], [6.466, 0.405, 8.792], [10.001, 7.465, 0.451], [9.554, 2.9, 6.254], [5.953, 1.336, 1.197], [8.593, 1.765, 3.198], [3.819, 8.964, 7.838], [5.165, 8.439, 0.525], [6.693, 3.749, 3.207]], "N": [[5.946, 9.672, 1.613], [0.328, 4.277, 5.409], [0.675, 1.094, 9.578], [0.941, 3.798, 10.094]], "O": [[5.696, 3.854, 4.941], [1.303, 5.385, 7.884], [6.841, 0.381, 7.143], [8.554, 0.138, 2.382], [3.702, 5.434, 1.161], [0.616, 2.717, 7.511], [4.072, 7.32, 7.242], [5.152, 9.24, 9.009], [9.981, 9.889, 7.177], [7.677, 0.822, 10.008], [3.047, 4.321, 6.126], [7.566, 8.015, 3.2], [8.403, 3.683, 3.809], [5.212, 4.254, 9.704], [3.538, 1.123, 3.971], [5.406, 1.674, 9.554], [4.215, 9.998, 6.263], [3.526, 3.756, 3.6], [3.023, 2.669, 8.797], [9.43, 1.4, 5.034], [2.167, 9.246, 8.275], [6.101, 4.86, 2.088], [7.879, 3.427, 6.598], [3.252, 8.585, 4.388], [6.699, 0.122, 4.249], [1.915, 2.37, 2.182], [5.806, 6.806, 0.329], [1.614, 0.199, 5.4], [6.96, 2.186, 2.495], [9.945, 7.795, 2.125], [0.383, 4.512, 2.575], [9.192, 6.257, 4.1], [4.304, 6.141, 4.826], [9.469, 6.092, 9.63], [2.362, 6.652, 2.928], [9.598, 2.205, 1.712], [4.498, 2.176, 1.742], [6.085, 5.526, 6.764], [9.906, 8.978, 9.735], [6.155, 8.001, 5.77], [3.487, 8.127, 0.982], [5.287, 3.107, 7.409], [1.809, 6.524, 5.505], [9.692, 8.839, 4.65], [1.516, 6.54, 0.312]], "Si": [[9.134, 7.768, 3.509], [9.707, 4.745, 3.979], [1.348, 2.519, 8.948], [6.386, 3.931, 6.569], [3.384, 2.295, 2.832], [3.14, 10.094, 5.001], [0.019, 10.094, 5.573], [5.291, 5.358, 0.774], [5.258, 6.836, 6.307], [1.548, 5.076, 6.287], [0.708, 3.266, 1.578], [4.628, 2.963, 8.919], [0.697, 9.825, 8.619], [0.744, 5.357, 9.427], [7.072, 9.521, 2.83], [2.841, 7.049, 4.393], [4.089, 4.427, 4.905], [2.814, 6.747, 1.352]]}}, "run_times": ["a learned potential's quench at 7 K/ps in LAMMPS, 4 melts to a run, 4 runs (396 to 404 atoms): 4,664 to 5,535 s each on 4 vCPUs (AMD EPYC).", "a learned potential's quench of 6 small cells in LAMMPS (80 atoms): 216 s on 4 vCPUs (AMD EPYC).", "r²SCAN relaxation, 6 runs (77 to 82 atoms): 17 to 38 s each on 16 vCPUs (AMD EPYC).", "r²SCAN single point, 6 runs (77 to 82 atoms): 5 to 9 s each on 16 vCPUs (AMD EPYC).", "HSE06 single point, 6 runs (77 to 82 atoms): 16 to 24 s each on 16 vCPUs (AMD EPYC)."]}